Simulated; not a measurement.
{"material": "P6₃/mmc Sm(0001) on I4₁22 CdAs₂(100)", "family": "metals on semiconductors and insulators", "design": {"substrate": "CdAs2", "film": "Sm", "fit": 1}, "method": "One abrupt interface between two stoichiometric slabs in vacuum, at 0 K, with the film strained to the substrate. Indices are on the axes of each space group's standard setting. Each crystal was relaxed beforehand in r²SCAN+rVV10 in VASP. The learned potential PET-MAD ranked its faces and endings, and with D3 chose the arrangement, and but for magnetic metals and some other magnets set the film's thinning and inner displacements and each slab's far face, which DFT holds as they are. r²SCAN+rVV10 in our DFT code (PAW, 480 eV, dipole correction) relaxed up to 6 Å on each side of the interface, and the same atoms of each slab alone, for up to three pairs of endings. The values are those of the pair with the highest work of separation less the cost of its two cuts, which is the potential's less what the bare slabs gain in DFT. Band edges are those of the unstrained bulk crystals in HSE06, plus any spin–orbit shift from r²SCAN in VASP, lined up by the atoms' potentials in each slab's middle, and followed to the interface along any field there.", "check_against_measurements": {"summary": "The barriers were compared with published measurements on 249 pairs, whatever face was measured and with a pair's two barriers related by its measured gap, and were 0.45 eV off for electrons and 0.53 for holes (root mean square), with the largest misses on wide gaps. Their differences between two substrates under one metal beat predicting none, though for electrons only narrowly without the gaps of over 5 eV, but those between two metals on one substrate didn't: they were 0.44 eV off against 0.38, though 70% of those measured at 0.2 eV or more had the right sign. The works were compared with those of 62 pairs, mostly from liquid drops on ceramics or glass and then raised by 28% (the median by which the solid metals' calculated surface energies exceed their liquids' measured surface tensions), and were 0.76 J/m² too high on average, most of all on nitrides, SiC and diamond, and their differences were worse than predicting none (1.04 against 0.54 J/m²). The dipole is unchecked. Where two metals' barriers were calculated to differ by 0.65 eV or more, the measured difference was typically a third of that, so a ranking of metals is the calculation's, and may not hold in real contacts. The 25 electron barriers that were calculated at 0.6 eV or less, with 1.5 eV or more for holes, were 0.5 eV too low on average. About a fifth of the library was added after this comparison: most of its magnets, ordered alloys and semimetals, every crystal of over 24 atoms, and those with Pr, Nd or a noble gas. Eleven electron barriers with those metals, seven of them Cr's, were then 0.77 eV off, or 0.43 without Cr on BN, which was 2.2 eV too low. Three more were stopped unfinished.", "properties": {"electron barrier": {"bar": "missed, with an error in a change of substrate of 0.63 eV, against a bar of 0.40 and 1.31 for predicting no change", "least_change_taken_as_resolved": "0.65 eV"}, "hole barrier": {"bar": "missed, with an error in a change of substrate of 0.80 eV, against a bar of 0.40 and 1.71 for predicting no change", "least_change_taken_as_resolved": "0.8 eV"}}, "failed": {"a barrier's change between two metals on one substrate": "an error of 0.44 eV, against a bar of 0.40 and 0.38 for predicting no change", "work of separation": "an error in a change of 1.04 J/m², against a bar of 0.45 and 0.54 for predicting no change"}}, "known_limit": "Against measurements of liquid metals on crystals with a gap, this method's works of separation did worse than predicting no change. They are those of ideal, clean faces, and can be many times the measured ones, above all on diamond, SiC and nitrides. Where our DFT code holds a lanthanide's 4f shell in the core, it uses pslibrary's PAW files with an added f projector. That projector was set by agreement with VASP, so a repeat in VASP isn't wholly independent. Our DFT code often warns that a k-mesh, which is shifted off Γ, lacks the crystal's symmetry. For 107 bulk crystals with that warning, the HSE06 gaps were within 0.1 eV of VASP's. Its effect on the slabs is untested.", "warnings": ["The 4f electrons of Sm are held in the core, as for a trivalent atom, by pslibrary's PAW files with an added f projector that was set by agreement with VASP.", "Nothing tests how far the two crystals would react in time, or whether this interface could be grown. Other faces, endings or oxygen contents can give very different values."], "caution": "Some of these results are doubtful; see the notes after them.", "substrate": {"formula": "CdAs2", "space_group": "I4_122", "lattice_lengths_A": [7.997, 7.997, 4.701], "face": "(100)", "cells_in_the_ending": 1, "outer_planes_before_relaxing": "Cd, As at 0.5 Å, As₂ at 2.0 Å (the cut goes through a plane of Cd₂, and leaves it partly filled, with Cd)", "on_the_relaxed_bare_face": "each element's outermost atom lies at a depth of 0.0 Å for As and 0.9 Å for Cd", "hse06_gap_eV": 0.91, "r2scan_rvv10_gap_without_spin_orbit_coupling_eV": 0.6, "spin_orbit_coupling_included": true, "bare_ionisation_energy_eV": 5.11, "bare_electron_affinity_eV": 4.2}, "film": {"formula": "Sm", "space_group": "P6_3/mmc", "lattice_lengths_A": [3.631, 3.631, 11.685], "face": "(0001)", "cells_in_the_ending": 1, "outer_planes_before_relaxing": "Sm, Sm at 2.9 Å", "note": "The lattice lengths are the unstrained crystal's, and the bare levels the strained film's.", "bare_work_function_eV": 3.44}, "fit": "7 cells of Sm(0001) on 2 of CdAs₂(100), with [1-540] along [01-1], in 75.2 Å² and 100 atoms; the film is strained by −2.1% and −3.9% in the plane and +2.0% along its normal", "values": {"electron_barrier_eV": -0.14, "hole_barrier_eV": 1.05, "work_of_separation_J_per_m2": 5.15, "shortest_distance_across_A": 2.76, "interface_dipole_eV": -0.62}, "standard_errors": {"electron_barrier_eV": 0.2, "hole_barrier_eV": 0.2, "interface_dipole_eV": 0.2}, "definitions": {"electron_barrier_eV": "The substrate's conduction edge less the Fermi level.", "hole_barrier_eV": "The Fermi level less the substrate's valence edge.", "work_of_separation_J_per_m2": "The energy to part the interface into two relaxed slabs, with the film still strained.", "shortest_distance_across_A": "The shortest distance between an atom of the substrate and one of the film.", "interface_dipole_eV": "How far joining raises the film's levels against the substrate's, from where a common vacuum level puts them.", "standard_errors": "Rough allowances for tied endings, a field in a slab, charge in r²SCAN's bands or a semimetal's gap on the k-mesh. They aren't statistical, and leave out the method's own error."}, "search": ["the learned potential PET-MAD, with D3's dispersion, relaxed 32 placings, and has a work of separation of 2.40 J/m² for this one", "CdAs₂ ends, before relaxing and in one cell of its face, in Cd, As at 0.5 Å, As₂ at 2.0 Å (the cut goes through a plane of Cd₂, and leaves it partly filled, with Cd)", "Sm ends, before relaxing and in one cell of its face, in Sm, Sm at 2.9 Å", "the potential has no spin, and was given Y in place of Sm"], "other_endings": [], "bonding": "shortest distance across 2.76 Å (Sm–As, the film's atom first); contacts within 1.17 times their covalent radii and 0.7 Å of both atoms' shortest: Sm–As 53.2 per nm² at 2.76–3.53 Å, Sm–Cd 18.6 per nm² at 3.01–3.63 Å", "structure": {"cell_A": [[4.701, 7.997, 0.0], [-4.701, 7.997, 0.0], [0.0, 0.0, 48.0]], "symbols": "Cd As As As As Cd Cd As As As As Cd Cd As As As As Cd Cd As As As As Cd Cd As As As As Cd Cd As As As As Cd Cd As As As As Cd Cd As As As As Cd Cd As As As As Cd Cd As As As As Cd Cd As As As As Cd Cd As As As As Cd Sm Sm Sm Sm Sm Sm Sm Sm Sm Sm Sm Sm Sm Sm Sm Sm Sm Sm Sm Sm Sm Sm Sm Sm Sm Sm Sm Sm", "substrate_atoms": 72, "positions_from_the_learned_potential_A": [[0.08, 8.5, 7.36], [-2.71, 10.2, 7.45], [0.59, 3.61, 8.89], [-1.85, 8.55, 9.06], [-0.54, 10.09, 10.46], [2.3, 4.06, 10.88], [-3.61, 8.09, 11.14], [-0.59, 13.99, 11.5], [2.94, 7.51, 13.0], [0.59, 4.48, 13.0], [1.76, 6.0, 14.52], [-0.0, 8.0, 15.0], [-1.18, 12.0, 15.0], [-2.94, 10.0, 15.48], [0.59, 3.51, 17.0], [-1.76, 8.48, 17.0], [-0.59, 10.0, 18.51], [2.35, 4.0, 19.0], [-3.53, 8.0, 19.0], [-0.59, 13.99, 19.48], [2.94, 7.51, 21.0], [0.59, 4.48, 21.0], [1.76, 6.0, 22.51], [-0.0, 8.0, 23.0], [-1.18, 12.0, 23.0], [-2.94, 10.0, 23.48], [0.59, 3.51, 25.0], [-1.76, 8.48, 25.0], [-0.61, 10.03, 26.52], [2.41, 4.15, 26.94], [-3.18, 8.04, 27.57], [-0.36, 13.95, 27.68], [3.05, 7.55, 29.11], [0.37, 4.67, 28.54], [1.41, 6.11, 30.12], [-0.32, 9.1, 29.61], [0.08, 0.51, 7.36], [1.99, 10.2, 7.45], [0.59, 11.6, 8.89], [2.85, 8.55, 9.06], [-0.54, 2.1, 10.46], [2.3, 12.06, 10.88], [1.09, 8.09, 11.14], [-0.59, 5.99, 11.5], [-1.76, 7.51, 13.0], [0.59, 12.48, 13.0], [-2.94, 6.0, 14.52], [4.7, 8.0, 15.0], [-1.18, 4.0, 15.0], [1.76, 10.0, 15.48], [0.59, 11.51, 17.0], [2.94, 8.48, 17.0], [-0.59, 2.0, 18.51], [2.35, 12.0, 19.0], [1.18, 8.0, 19.0], [-0.59, 6.0, 19.48], [-1.76, 7.51, 21.0], [0.59, 12.48, 21.0], [-2.94, 6.0, 22.51], [4.7, 8.0, 23.0], [-1.18, 4.0, 23.0], [1.76, 10.0, 23.48], [0.59, 11.51, 25.0], [2.94, 8.48, 25.0], [-0.48, 1.9, 26.49], [-2.12, 4.24, 26.51], [1.16, 7.87, 26.82], [-0.92, 6.39, 27.35], [-3.17, 9.49, 29.97], [0.76, 12.01, 28.83], [-2.51, 5.24, 30.33], [-1.31, 2.38, 29.17], [1.49, 6.06, 40.64], [0.8, 7.98, 37.79], [-0.65, 6.4, 34.94], [0.92, 7.66, 32.33], [-0.53, 11.77, 40.64], [-1.21, 13.69, 37.79], [2.06, 4.34, 34.74], [-0.66, 13.52, 31.01], [0.82, 2.63, 40.64], [0.13, 4.56, 37.79], [-1.21, 2.97, 34.68], [-0.05, 4.19, 31.47], [-1.2, 8.34, 40.64], [-1.89, 10.27, 37.79], [-3.22, 8.82, 34.93], [-1.76, 10.42, 32.17], [0.15, 15.19, 40.64], [-0.54, 1.13, 37.79], [2.92, 7.6, 34.95], [4.17, 8.83, 31.82], [-1.87, 4.91, 40.64], [-2.56, 6.84, 37.79], [0.71, 13.26, 34.5], [-2.37, 7.26, 31.99], [2.16, 9.48, 40.64], [1.47, 11.41, 37.79], [0.14, 9.85, 34.95], [1.5, 10.91, 31.78]], "relaxed_positions_A": [[0.08, 8.5, 7.36], [-2.71, 10.2, 7.45], [0.59, 3.61, 8.89], [-1.85, 8.55, 9.06], [-0.54, 10.09, 10.46], [2.3, 4.06, 10.88], [-3.61, 8.09, 11.14], [-0.59, 13.99, 11.5], [2.94, 7.51, 13.0], [0.59, 4.48, 13.0], [1.76, 6.0, 14.52], [0.0, 8.0, 15.0], [-1.18, 12.0, 15.0], [-2.94, 10.0, 15.48], [0.59, 3.51, 17.0], [-1.76, 8.48, 17.0], [-0.59, 10.0, 18.51], [2.35, 4.0, 19.0], [-3.53, 8.0, 19.0], [-0.59, 13.99, 19.48], [2.94, 7.51, 21.0], [0.59, 4.48, 21.0], [1.76, 6.0, 22.51], [0.0, 8.0, 23.0], [-1.18, 12.0, 23.0], [-2.94, 10.0, 23.48], [0.59, 3.51, 25.0], [-1.76, 8.48, 25.0], [-0.5, 9.95, 26.52], [2.46, 4.72, 26.59], [-3.5, 8.09, 27.22], [1.76, 12.53, 29.45], [3.74, 6.66, 28.43], [0.84, 3.98, 28.93], [-0.65, 5.95, 32.48], [-1.54, 6.83, 29.55], [0.08, 0.51, 7.36], [1.99, 10.2, 7.45], [0.59, 11.6, 8.89], [2.85, 8.55, 9.06], [-0.54, 2.1, 10.46], [2.3, 12.06, 10.88], [1.09, 8.09, 11.14], [-0.59, 5.99, 11.5], [-1.76, 7.51, 13.0], [0.59, 12.48, 13.0], [-2.94, 6.0, 14.52], [4.7, 8.0, 15.0], [-1.18, 4.0, 15.0], [1.76, 10.0, 15.48], [0.59, 11.51, 17.0], [2.94, 8.48, 17.0], [-0.59, 2.0, 18.51], [2.35, 12.0, 19.0], [1.18, 8.0, 19.0], [-0.59, 6.0, 19.48], [-1.76, 7.51, 21.0], [0.59, 12.48, 21.0], [-2.94, 6.0, 22.51], [4.7, 8.0, 23.0], [-1.18, 4.0, 23.0], [1.76, 10.0, 23.48], [0.59, 11.51, 25.0], [2.94, 8.48, 25.0], [-0.61, 2.03, 26.4], [-2.31, 4.31, 26.85], [1.4, 8.02, 27.24], [-0.13, 5.88, 27.59], [-2.93, 9.14, 29.87], [0.93, 9.25, 30.12], [-5.92, 4.13, 32.06], [-1.99, 0.79, 32.28], [-0.45, 6.13, 40.73], [-1.14, 8.06, 37.88], [-2.51, 6.64, 34.79], [0.83, 7.72, 34.79], [-2.46, 11.84, 40.73], [-3.15, 13.77, 37.88], [0.07, 4.36, 35.13], [-0.93, 11.44, 29.19], [-1.12, 2.7, 40.73], [-1.81, 4.63, 37.88], [-2.97, 3.71, 32.08], [-1.13, 1.76, 29.18], [-3.13, 8.42, 40.73], [-3.82, 10.34, 37.88], [-5.08, 8.98, 34.81], [-4.0, 11.19, 31.9], [-1.79, 15.27, 40.73], [-2.48, 1.2, 37.88], [1.5, 11.07, 35.21], [1.56, 6.42, 30.44], [-3.81, 4.99, 40.73], [-4.49, 6.92, 37.88], [-1.16, 13.57, 34.56], [-4.31, 6.81, 31.13], [0.22, 9.56, 40.73], [-0.47, 11.48, 37.88], [-1.9, 10.27, 34.98], [-0.99, 8.93, 32.07]], "largest_force_eV_per_A": 0.059}, "notes_on_the_results": {"warnings": ["Alone, the slab of CdAs₂ has states deep in its gap, as a face that isn't fully reconstructed does. Its bare levels, the dipole and the work may therefore be far from a real surface's, and so may the line-up where the crystals hardly bond.", "The Fermi level has reached r²SCAN's own conduction band, whose carriers hold it back, so the barriers are less sure. The edges are read just behind the relaxed atoms.", "A negative barrier's size isn't reliable, since the edges were corrected after the charge had settled, and the k-mesh misses the band's extremum. It means that there is little or no barrier, and that the other is about the gap.", "The joined cell has rearranged, moving an atom of Cd in CdAs₂ by 5.4 Å and an atom of Sm in Sm by 4.2 Å, and another search could end elsewhere.", "The crystals have begun to react or mix, and the values include that. These atoms have lost at least half of their shortest bonds to their own crystal, and are bonded to the other: 4 As of CdAs₂ (from As to Sm), 1 Cd of CdAs₂ (from As to Sm) and 1 Sm of Sm (from Sm to As).", "Alone, the slab of CdAs₂ has rearranged, moving an atom of Cd by 2.9 Å. Its bare levels are that slab's, and the work is measured against it.", "In the joined cell, through much of the slab of Sm, some distances between neighbours have changed by about 0.7 Å beyond any strain, so it may no longer have the structure that is named."]}, "run_times": ["structure search with the learned potential PET-MAD and D3 (100 atoms): 210 s on 16 vCPUs (AMD EPYC).", "r²SCAN+rVV10 potentials and edges of a bulk crystal in our DFT code (6 atoms): 7 s on 16 vCPUs (AMD EPYC).", "HSE06 band edges of a bulk crystal in our DFT code (6 atoms): 24 s on 16 vCPUs (AMD EPYC).", "r²SCAN+rVV10 relaxation of a slab in our DFT code, 5 runs (28 to 100 atoms): 23 to 1,035 s each on 16 vCPUs (AMD EPYC).", "r²SCAN+rVV10 single point of a slab in our DFT code, 3 runs (28 to 100 atoms): 40 to 335 s each on 16 vCPUs (AMD EPYC, Intel Xeon)."]}